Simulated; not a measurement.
{"reaction": "Ir(CH2CHCH2)(CO)3 + SiH2Cl2 → IrCl(CO)3 + SiH2ClCH2CHCH2", "what": "Exchange of ligands in the gas: CH2CHCH2 on Ir changes places with Cl on the Si of SiH2Cl2.", "abbreviations": {"CH2CHCH2": "allyl"}, "about": "One reaction of two uncharged molecules in the gas. The first is a precursor for atomic layer or chemical vapour deposition, a fragment of one or the product of its earlier exchanges, and the other a co-reactant, etchant, by-product or radical that it may meet. Such reactions run where doses overlap, and are only analogues of those on a surface. The reaction was listed by rule, so the same pair may react faster in another way, and its molecules may never have been made. Each is taken as a monomer, though some, such as BH3 and many of Al's, dimerise. Formulas show which atoms are joined, and no multiple bonds.", "method": {"program": "PySCF 2.15.1, in Gaussian basis sets with density fitting. Elements beyond Kr have scalar-relativistic core potentials, and lighter ones no relativity.", "search": "The learned potential OrbMol-v2 searched each molecule's shapes, conformers and spins. It sought the path from random guesses with the bonds half made, and by drawing the free molecules together, and followed each saddle down on both sides. Isomers of one complex are taken to interconvert freely.", "structures": "The lowest few forms of each molecule and the lowest path's saddles were relaxed in ωB97X-D3(BJ), in def2-TZVP with def2-SVP on C and H. So were that path's intermediates, and the reactants' complex and the deepest one where the potential binds them by over 34 kJ/mol, in one whole spin. That functional also gave the harmonic vibrations (by finite differences), the dipoles, the Mayer bond orders and the Hirshfeld charges, whose free atoms are spherical, spin-restricted Hartree–Fock ones.", "energies": "Single points on those structures in def2-TZVPD, with no counterpoise correction. ωB97M-V is the main method, and each molecule has the spin that is lowest in it. Open shells are unrestricted, and so is a singlet saddle, pair's complex or molecule with a partly filled d shell, where ωB97X-D3(BJ) finds that lower. Those states were tested for stability only in that functional, from which the others start. The d⁰ molecules of Cr, Ru and Os were tested too, unless a doubt says otherwise, but are taken as open shells only where all four functionals prefer that by 8 kJ/mol or more, since exact exchange favours it. Other singlet molecules are restricted and untested. r²SCAN has no exact exchange, and usually puts barriers too low. Spin–orbit coupling is left out, but for the levels of free O, OH and halogen atoms, which are from separate first-order PBE0 runs in our DFT code.", "CCSD(T)": "On restricted Hartree–Fock orbitals with a frozen core, in def2-TZVPP, plus MP2's change on going to def2-QZVPP. It isn't extrapolated to a complete basis. Transition metals' outer s and p shells, and the d shells of Ga to Br and In to I, are correlated in these valence bases with no counterpoise correction, which overbinds their saddles and complexes (by up to 26 kJ/mol, or 39%, in a few tests in MP2).", "thermal_terms": "Ideal gases at 1 bar, of rigid rotors with unscaled harmonic vibrations, each in one conformer. The entropy of modes under about 100 cm⁻¹ is damped by Grimme's formula. All the methods share these terms.", "rates": "Transition-state theory from the free reactants over each saddle, with Eckart's tunnelling. That is in series with their meeting, as hard spheres 5 Å across, and with the products' parting, by detailed balance with such a meeting (or for a single product, with its falling apart at kT/h). They're forward rates, in the limit of high pressure, with any complex in a steady state. An error of 10 kJ/mol changes one eightfold at 300 °C. The shared entropies' error can be tenfold too, and isn't in the spread."}, "known_errors": ["Against measurements on small molecules, ωB97M-V missed three of our five marks. Its reaction enthalpies are off by 7 kJ/mol on average (8%) in 27 cases with no transition metal, which passed, and by 20 (24%) in 14 with one, which missed. Its 16 rates of abstraction are off threefold on average, which passed. Its 12 other rates are off twentyfold, and their changes between like cases by 106%, which missed. The worst are its only two of transition metals: Ti(NMe2)4 with NH3 is ten million times too slow, for no known reason, and Fe(CO)4 with H2, which changes spin, 20,000 times too fast. Its 20 activation energies are off by 7 kJ/mol (42%), which missed. In that order CCSD(T), which lacks that Ti case, is off by 6%, 16%, elevenfold, eightfold and 21%. Four more cases have no calculated rate. Nearly all the rates are of silanes and germanes, and none is of Mo, W, Ru, Rh or Ir, nor of an exchange between centres, a silylation, an addition to an oxo or a transfer of O.", "In 47 random cases with a rate, most of them small, a separate search from other random starts gave one over ten times higher in 1 (2%), by 300,000 times, and over ten times lower in 2.", "DFT refines only the potential's lowest saddle for a stage, unless that fails. "], "molecules": {"Ir(CH2CHCH2)(CO)3": {"spin": "singlet", "reacting_bonds": ["Ir–C 2.13 Å, order 0.48; summed over that group's 3 donor atoms, 1.79"], "charges_e": ["Ir +0.07"], "dipole_D": 1.85, "symmetry_number": 1}, "SiH2Cl2": {"spin": "singlet", "reacting_bonds": ["Si–Cl 2.04 Å, order 1.18"], "charges_e": ["Si +0.35"], "dipole_D": 1.23, "symmetry_number": 2}, "IrCl(CO)3": {"spin": "singlet", "reacting_bonds": ["Ir–Cl 2.33 Å, order 0.75"], "charges_e": ["Ir -0.00"], "dipole_D": 2.78, "symmetry_number": 2}, "SiH2ClCH2CHCH2": {"spin": "singlet", "reacting_bonds": ["Si–C 1.87 Å, order 1.05"], "charges_e": ["Si +0.34"], "dipole_D": 1.69, "symmetry_number": 1}}, "reaction_enthalpy_at_298_K_kJ_mol": {"ωB97M-V": 28.1, "PW6B95-D3(BJ)": 23.1, "PBE0-D3(BJ)": 32.3, "r²SCAN-D4": 35.1, "CCSD(T)": 35.6, "range": "12.5 kJ/mol, 41% of their mean size", "signs": "agree"}, "of_which_zero_point_kJ_mol": -2.6, "reaction_entropy_at_298_K_J_mol_K": 31.1, "ωB97M-V_reaction_free_energy_at_1_bar_kJ_mol": {"100 °C": 16.9, "200 °C": 14.4, "300 °C": 12.0, "400 °C": 9.7}, "paths": [{"whole_spin": "singlet", "tries": 176, "path": "The lowest that one search found. A lower one may exist.", "another_search": "Those tries were in two searches, and the other's path is 2.4 powers of ten slower at 300 °C in ωB97M-V.", "stages": [{"saddle_between": "the reactants' complex and the products' complex, by descents in DFT", "imaginary_mode_cm-1": "91i", "enthalpy_over_the_free_reactants_at_298_K_kJ_mol": {"ωB97M-V": 103.1, "PW6B95-D3(BJ)": 96.0, "PBE0-D3(BJ)": 105.0, "r²SCAN-D4": 112.4, "range": "16.4 kJ/mol, 16% of their mean size", "signs": "agree"}, "of_which_zero_point_kJ_mol": 4.0, "entropy_at_298_K_J_mol_K": -182.8, "parting": ["Ir–C 2.30 Å, order 0.51; summed over that group's 3 donor atoms, 0.92", "Si–Cl 2.38 Å, order 0.67"], "forming": ["Ir–Cl 3.26 Å, order 0.17", "Si–C 1.92 Å, order 0.97"], "charge_on_the_first_reactants_atoms_e": 0.54, "structure_Å": "Ir 0.00 0.00 0.00; C -1.73 -1.48 -0.31; H -2.57 -0.87 -0.64; H -1.87 -2.04 0.62; C -0.75 -1.87 -1.20; H -0.80 -1.49 -2.23; C 0.29 -2.92 -0.97; H 0.36 -3.55 -1.87; H 0.04 -3.54 -0.11; C 0.06 -0.82 1.77; O -0.01 -1.23 2.82; C -0.52 1.01 -1.59; O -0.89 1.60 -2.48; C 0.94 1.53 0.67; O 1.48 2.44 1.06; Cl 1.76 -0.81 -2.62; Si 2.06 -2.21 -0.72; H 2.27 -0.92 -0.02; H 3.16 -2.89 -1.44; Cl 2.38 -3.28 1.19"}], "lowest_complexes_found": [{"what": "the products' complex", "enthalpy_over_the_free_reactants_at_298_K_kJ_mol": {"ωB97M-V": -19.2, "PW6B95-D3(BJ)": -11.3, "PBE0-D3(BJ)": -16.2, "r²SCAN-D4": -9.2, "range": "10.0 kJ/mol, 72% of their mean size", "signs": "agree"}, "entropy_at_298_K_J_mol_K": -179.5, "parting": ["Ir–C 2.14 Å, order 0.66; summed over that group's 3 donor atoms, 1.28", "Si–Cl 3.79 Å, order 0.00"], "forming": ["Ir–Cl 2.38 Å, order 0.71", "Si–C 1.86 Å, order 1.08"], "charge_on_the_first_reactants_atoms_e": 0.25}]}], "rates": {"°C": [100, 200, 300, 400], "log10_rate_constant_cm3_per_molecule_and_s": {"ωB97M-V": [-30.5, -27.3, -25.2, -23.7], "PW6B95-D3(BJ)": [-29.5, -26.5, -24.5, -23.1], "PBE0-D3(BJ)": [-30.7, -27.5, -25.3, -23.8], "r²SCAN-D4": [-31.8, -28.3, -26.0, -24.4], "range": [2.3, 1.8, 1.5, 1.3]}, "ωB97M-V_log10_chance_per_collision": [-20.9, -17.7, -15.7, -14.2], "ωB97M-V_limited_at_300_°C_by": "a saddle", "ωB97M-V_tunnelling_factor_at_the_highest_saddle": [1.0, 1.0, 1.0, 1.0]}, "doubts": ["Some of these results are doubtful; see the notes after them."], "notes_on_the_results": {"doubts": ["On the potential the singlet saddle's descent towards the reactants stops in a strained form, about 62 kJ/mol over them. The way between the two wasn't sought, so the barrier may be higher."]}, "run_times": ["search over shapes, conformers and spins, with the learned potential OrbMol-v2, 4 runs (5 to 15 atoms): 13 to 67 s each on 4 vCPUs (AMD EPYC, Intel Xeon).", "ωB97X-D3(BJ) relaxations and vibrations, and single points in four functionals, in PySCF, 2 runs (12 to 15 atoms): 238 to 1,408 s each on 8 vCPUs (AMD EPYC, Intel Xeon).", "ωB97X-D3(BJ) relaxations and vibrations, and single points in four functionals, in PySCF (5 atoms): 66 s on 4 vCPUs (AMD EPYC).", "ωB97X-D3(BJ) relaxations and vibrations, and single points in four functionals, in PySCF (8 atoms): 3,676 s on 16 vCPUs (Intel Xeon).", "search for a reaction's path, with the learned potential OrbMol-v2, 2 runs (20 atoms): 579 to 763 s each on 16 vCPUs (AMD EPYC, Intel Xeon).", "ωB97X-D3(BJ) saddle search and vibrations, and single points in four functionals, in PySCF, 2 runs (20 atoms): 2,364 to 6,115 s each on 16 vCPUs (AMD EPYC).", "ωB97X-D3(BJ) relaxation of a complex, its vibrations, and single points in four functionals, in PySCF, 2 runs (20 atoms): 2,373 to 3,046 s each on 16 vCPUs (AMD EPYC).", "CCSD(T) in a triple-zeta basis, and MP2 in that and a quadruple-zeta one, in PySCF (15 atoms): 4,898 s on 32 vCPUs (AMD EPYC).", "CCSD(T) in a triple-zeta basis, and MP2 in that and a quadruple-zeta one, in PySCF (5 atoms): 63 s on 4 vCPUs (AMD EPYC).", "CCSD(T) in a triple-zeta basis, and MP2 in that and a quadruple-zeta one, in PySCF (8 atoms): 1,254 s on 16 vCPUs (AMD EPYC).", "CCSD(T) in a triple-zeta basis, and MP2 in that and a quadruple-zeta one, in PySCF (12 atoms): 453 s on 8 vCPUs (AMD EPYC)."]}